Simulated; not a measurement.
{"formula": "HfNb4S8", "space_group": "P6_3/mmc", "property": "effective masses", "method": {"name": "r²SCAN without spin–orbit coupling or phonons, as the bare bands' conductivity masses, averaged over each edge's carriers at 300 K", "program": "The DFT code and BoltzTraP2 26.3.1", "known_error": "Our tests don't cover masses that fail their checks, or that are from a gap under 0.1 eV."}, "notes": ["Carrier masses, by BoltzTraP2 on the DFT code's bands in r²SCAN without spin–orbit coupling, whose gap is 0.06 eV. They are averaged over the carriers in all of a band edge's valleys at 300 K, with one relaxation time. The figures in these notes are only a guide, and aren't given as values."], "caution": "Some of these results are doubtful; see the notes after them.", "structure": {"cell": {"a": 6.699, "c": 12.752}, "sites": [["Hf", "2a", 0, 0, 0], ["Nb", "2b", 0, 0, 0.25], ["Nb", "6h", 0.4941, 0.9882, 0.25], ["S", "4f", "1/3", "2/3", 0.125], ["S", "12k", 0.1681, 0.3362, 0.6264]], "relaxed_in": "r²SCAN", "starting_structure": "a guess, made by putting other elements into another crystal's structure, and relaxing or resizing it with learned potentials"}, "values": {"electron_mass_mₑ": null, "hole_mass_mₑ": null}, "ground_state": {"method": "r²SCAN", "program": "dft", "energy_above_hull_meV_per_atom": 0, "magnetic_order": "none"}, "notes_on_the_results": {"notes": ["Electrons, whose edge lies at M: 1.38 mₑ in the ab plane and 1.34 along c, with a harmonic mean of 1.37. Their density-of-states mass, with all bands and valleys, is 2.47 mₑ. At the edge's own wavevector, the next band lies 0.23 eV higher. Among the states within 0.1 eV of the edge, that vertical distance falls to zero.", "Holes, whose edge lies at Γ: 0.32 mₑ in the ab plane and 0.38 along c, with a harmonic mean of 0.34. Their density-of-states mass, with all bands and valleys, is 0.32 mₑ. At the edge's own wavevector, the next band lies 0.87 eV lower. Among the states within 0.1 eV of the edge, that vertical distance falls to about 0.66 eV.", "With a gap under 0.1 eV the masses are unsure, since a slight error in the levels could close it, or change a light mass greatly.", "The remaining notes are on the crystal's structure and ground state.", "In r²SCAN, a gap as narrow as this crystal's is often half the real one, or less."]}, "run_times": {"this_property": ["r²SCAN single point with band energies, 5 runs (26 atoms, 108 k-points): from 11 s (bands at 21 k-points) to 65 s (bands at 132 k-points) on 16 vCPUs, summing to 3.4 min.", "BoltzTraP2, band interpolation and Boltzmann transport (26 atoms, 7 bands, 220 irreducible k-points): 4 s on 4 vCPUs (Intel Xeon).", "Together these used 55 vCPU-minutes."]}}